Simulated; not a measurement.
{"subject": "a clean grain boundary", "material": "ZrN (rock salt)", "boundary": "Σ3 (55-1)/(117)[1-10] asymmetric tilt boundary", "method": "Plane-wave PAW DFT in our DFT code, at 0 K, without vibrations or spin–orbit coupling. The cell is a periodic bicrystal of 156 atoms, with two equivalent boundaries about 13 Å apart. r²SCAN relaxed its atoms (to 0.01 eV/Å, from a shaken start in place of the program's test for saddles) and its third vector, with the other two held at r²SCAN's bulk lattice. The boundary's energy is the bicrystal's excess over the perfect crystal, on the same k-points in the plane. The work of separation is the energy to part one boundary into two faces in the same repeat, so it has no plastic work and no larger reconstruction. The faces are as the cut leaves them, and may keep part of the boundary. r²SCAN relaxed the faces on a coarser mesh, and their energy is on the bicrystal's. The values in PBEsol and RPBE are single points on r²SCAN's structures, scaled evenly to each method's own bulk volume. The bicrystal's mesh has 44 k-points, a Gaussian smearing of 0.15 eV is extrapolated to none, and the smooth cutoff's middle is 510 eV in r²SCAN, 480 eV in PBEsol and 480 eV in RPBE. The search for lower electronic states was on for these energies.", "search": "Potentials only proposed the structures. 3,728 trials, many with annealing, varied the grains' slide and the boundary's number of atoms, in repeats of up to 2 coincidence cells, at the crystal's own composition. Most ran on the learned potential NEP89, and the learned potential PET-MAD ranked the best. The first two searches, which were independent, did not end on the same energy. r²SCAN relaxed 6 candidates, and this is the lowest that ended soundly, or the simplest within 0.003 J/m² plus 0.7% of it. The cut is the weakest that the potential found among 124 flat and wavy ones, with the two weakest compared in r²SCAN.", "lab_check": "Our energies of conducting compounds' boundaries have no lab check, as we found no usable measurement.", "our_tests": "These are of samples from all our crystals. Of 62 boundaries searched again, about three times as long and from other seeds, 4 fell by 3 to 5% in energy and no other by over 1%. In 30, grains 1.7 times as thick changed the energy by 1.3% on average (at most 6.5%), and the excess volume by 0.03 Å (10% of its mean). Relaxing 13 again, with no symmetry and the program's own tolerances and test for saddles, left 12 within 0.5%, while one grain of the other transformed. On six, VASP's r²SCAN was within 3% of our DFT code's in the work of separation, and in the energy within 4%, or 0.003 J/m² for a twin of 0.02.", "doubts": ["Its work of separation is an upper bound, as a larger repeat or a further search may find a weaker cut.", "Some of these results are doubtful; see the notes after them."], "geometry": {"disorientation_deg": 60.0, "lower_grain's_directions": {"x": "[1-10]", "y": "[-1 -1 -10]"}, "r²SCAN_lattice_constants_A": [4.586, 4.586, 4.586], "in_series": ["the misorientation of the (111) twin, on other planes through [1-10], at 43.3° (the plane's inclination to (111))"]}, "boundary_energy_J_m2": {"r²SCAN": 1.467, "PBEsol": 1.769, "RPBE": 1.34}, "r²SCAN_plain_faces": {"about": "r²SCAN relaxed the perfect crystal's slab, 14 Å thick or more and in its smallest repeat, at the flat cut on this plane that the potential found weakest. Where the grains' planes differ, it's the mean of their two slabs. The work to those faces is the work of that cleaving less the boundary's energy.", "work_of_cleaving_the_perfect_crystal_J_m2": 4.58, "work_of_separation_to_those_faces_J_m2": 3.11}, "r²SCAN_form": {"about": "A bond joins unlike atoms within 2.87 Å, so any between like atoms go uncounted. An atom is disturbed if its nearest shells, of twelve or more atoms, lie, as a root mean square, over a tenth of the shortest bond from their places in either grain. A hole's radius is the distance from its middle to the nearest nucleus. Counts are for one boundary.", "excess_volume_A3_per_A2": 0.56, "repeat_in_coincidence_cells": 2, "repeat's_area_A2": 75.1, "the_boundary's_plane_is": "no mirror or glide plane", "disturbed_atoms_per_nm2": 61.3, "net_bonds_missing_per_nm2": 16.0, "bonds_cut_in_separation_per_nm2": 18.6, "shortest_distances_A": {"bicrystal": {"N–N": 2.78, "N–Zr": 2.15, "Zr–Zr": 3.05}, "bulk": {"N–N": 3.24, "N–Zr": 2.29, "Zr–Zr": 3.24}}, "roomiest_hole's_radius_A": {"bicrystal": 2.2, "bulk": 1.99}}, "r²SCAN_sites": {"about": "The 12 most disturbed of the boundary's unlike sites, and then the bulk's.", "columns": ["element", "height_over_the_boundary_A", "in_each_repeat", "bonds", "shortest_bond_A", "mean_bond_A", "voronoi_volume_A3", "bader_charge_e"], "rows": [["N", 0.05, 1, 4, 2.16, 2.17, 14.3, -1.8], ["N", 0.05, 1, 4, 2.16, 2.17, 14.3, -1.8], ["N", 1.28, 1, 5, 2.19, 2.25, 13.5, -1.86], ["Zr", -0.33, 1, 5, 2.18, 2.26, 13.6, 2.09], ["Zr", -0.92, 1, 6, 2.3, 2.33, 12.9, 1.78], ["Zr", -1.35, 1, 5, 2.16, 2.26, 13.6, 2.09], ["N", -0.6, 1, 5, 2.15, 2.27, 13.6, -1.82], ["N", -0.59, 1, 5, 2.15, 2.27, 13.6, -1.82], ["Zr", -0.94, 1, 6, 2.31, 2.32, 12.7, 1.78], ["Zr", 0.94, 1, 5, 2.3, 2.33, 14.9, 1.37], ["Zr", 0.97, 1, 6, 2.31, 2.33, 12.9, 1.78], ["N", 2.65, 1, 5, 2.22, 2.26, 13.9, -1.91], ["Zr", "bulk", null, 6, 2.29, 2.29, 12.1, 1.98], ["N", "bulk", null, 6, 2.29, 2.29, 12.1, -1.98]]}, "r²SCAN_other_forms": [{"repeat_in_coincidence_cells": 2, "boundary_energy_J_m2": 1.488, "excess_volume_A3_per_A2": 0.55}, {"repeat_in_coincidence_cells": 1, "boundary_energy_J_m2": 1.522, "excess_volume_A3_per_A2": 0.63}], "r²SCAN_structure": {"about": "The relaxed bicrystal, in Cartesian Å. One boundary lies at z = 13.08, and the other at about 1.", "cell": [[6.485, 0.0, 0.0], [-1.621, 11.579, 0.0], [-1.623, 4.38, 26.155]], "atoms": ["Zr 2.44 2.32 0.12", "Zr 5.67 2.36 0.15", "N -0.81 9.09 1.04", "N 2.43 9.09 1.04", "Zr 2.34 11.23 1.34", "Zr -0.71 11.23 1.34", "Zr 0.81 7.67 1.42", "N 2.39 5.96 1.68", "N -0.77 5.96 1.69", "N 0.82 1.99 1.73", "N 4.05 1.99 1.74", "Zr 4.06 4.37 2.01", "Zr 0.81 4.30 2.03", "Zr 4.06 8.77 2.44", "N 4.05 10.95 2.87", "N 0.81 11.16 2.91", "Zr 2.44 1.80 3.24", "Zr 5.68 1.72 3.25", "N 5.67 3.93 3.63", "N 2.44 3.97 3.65", "Zr 2.43 6.27 3.88", "Zr -0.81 6.27 3.88", "N -0.86 8.51 4.19", "N 2.49 8.52 4.20", "Zr -0.80 10.71 4.48", "Zr 2.42 10.72 4.48", "N 0.81 1.49 4.85", "N 4.06 1.49 4.86", "Zr 0.80 3.79 5.17", "Zr 4.06 3.78 5.19", "N 0.81 6.03 5.51", "N 4.05 6.04 5.52", "Zr 0.81 8.30 5.67", "Zr 4.05 8.27 5.80", "N 4.05 10.56 6.08", "N 0.82 10.56 6.11", "Zr 2.42 1.25 6.46", "Zr 5.68 1.25 6.48", "N 2.45 3.51 6.79", "N 5.66 3.51 6.79", "Zr -0.81 5.79 7.08", "Zr 2.43 5.79 7.08", "N -0.80 8.06 7.38", "N 2.42 8.07 7.38", "Zr -0.82 10.33 7.69", "Zr 2.44 10.33 7.70", "N 2.42 12.59 8.06", "N -0.81 12.60 8.08", "Zr 0.81 3.31 8.37", "Zr 4.05 3.27 8.50", "N 0.81 5.54 8.65", "N 4.05 5.55 8.66", "Zr 0.80 7.80 8.98", "Zr 4.06 7.79 9.00", "N 0.81 10.09 9.31", "N 4.05 10.09 9.32", "Zr 0.82 12.44 9.69", "Zr 4.04 12.45 9.69", "N 2.38 3.06 9.97", "N -0.76 3.07 9.98", "Zr -0.81 5.31 10.29", "Zr 2.43 5.31 10.29", "N 2.42 7.61 10.52", "N -0.80 7.65 10.54", "Zr -0.81 9.86 10.92", "Zr 2.43 9.78 10.93", "N 2.43 12.00 11.26", "N -0.81 12.21 11.30", "Zr 0.81 2.81 11.73", "Zr 4.05 7.27 12.14", "Zr 0.81 7.21 12.16", "N 0.81 9.59 12.43", "N 4.05 9.59 12.44", "N -0.85 5.62 12.48", "N 2.47 5.61 12.49", "Zr 4.05 3.91 12.75", "Zr 3.96 11.92 12.83", "Zr 0.91 11.93 12.83", "N 2.43 2.49 13.12", "N -0.81 2.49 13.12", "Zr -0.81 9.22 14.02", "Zr 2.43 9.26 14.05", "N 2.43 11.54 14.35", "N 0.82 7.58 14.43", "N 4.04 7.57 14.43", "Zr -0.80 5.98 14.60", "Zr 2.42 5.98 14.61", "N 4.05 4.41 14.91", "N 0.81 4.45 15.13", "Zr -0.72 2.87 15.25", "Zr 2.34 2.87 15.25", "N -0.81 12.90 15.73", "Zr 0.82 11.27 15.95", "Zr 4.04 11.28 15.95", "N -0.81 9.70 16.31", "N 2.43 9.62 16.35", "Zr 4.05 8.09 16.60", "Zr 0.81 8.08 16.60", "N 2.43 6.49 16.93", "N -0.81 6.49 16.94", "Zr 4.05 4.88 17.24", "Zr 0.81 4.90 17.32", "N 2.42 3.33 17.58", "N -0.80 3.33 17.58", "Zr -0.81 13.31 17.91", "Zr 2.43 13.35 17.94", "N 4.07 11.72 18.22", "N 0.80 11.71 18.22", "Zr -0.81 10.13 18.54", "Zr 2.43 10.14 18.55", "N 4.05 8.54 18.84", "N 0.81 8.54 18.85", "Zr 2.44 6.97 19.22", "Zr -0.82 6.97 19.22", "N 4.05 5.36 19.50", "N 0.81 5.38 19.55", "Zr 2.44 3.77 19.84", "Zr -0.82 3.77 19.84", "N -0.81 13.77 20.16", "N 2.43 13.77 20.17", "Zr -2.43 12.19 20.49", "Zr 0.80 12.19 20.49", "N 2.43 10.58 20.78", "N -0.81 10.60 20.82", "Zr 4.06 8.99 21.10", "Zr 0.80 8.99 21.11", "N 2.43 7.41 21.48", "N -0.81 7.42 21.48", "Zr 0.81 5.82 21.78", "Zr 4.05 5.83 21.78", "N 2.45 4.24 22.11", "N -0.83 4.24 22.11", "Zr -0.81 14.19 22.38", "Zr 2.43 14.22 22.41", "N -2.44 12.63 22.74", "N 0.82 12.63 22.75", "Zr 2.43 11.06 23.00", "Zr -0.81 11.08 23.08", "N 4.05 9.47 23.39", "N 0.81 9.46 23.39", "Zr 2.43 7.88 23.72", "Zr -0.81 7.87 23.72", "N 0.81 6.34 23.97", "N 4.05 6.26 24.02", "Zr -0.80 4.68 24.37", "Zr 2.42 4.68 24.38", "N 2.43 14.63 24.59", "Zr 0.90 13.09 25.08", "Zr -2.53 13.09 25.08", "N 2.43 11.51 25.19", "N -0.81 11.55 25.42", "Zr 0.82 9.98 25.72", "Zr 4.04 9.98 25.72", "N -0.80 8.39 25.89", "N 2.42 8.37 25.90", "N 0.81 4.42 25.97"]}, "notes_on_the_results": {"doubts": ["Few or none of the search's random starts led straight to this form, so a lower one may well exist.", "On average its cut runs about 2 Å to one side of the boundary's plane, so one face may keep most or all of the boundary.", "In r²SCAN, PBEsol and RPBE the cleaved cell is spin-polarised."]}, "run_times": ["search for the boundary's low forms, on the learned potential NEP89 (in LAMMPS) and the learned potential PET-MAD, 4 runs: 846 to 1,082 s each on 16 vCPUs (AMD EPYC).", "r²SCAN relaxation of the bulk, in our DFT code (2 atoms): 17 s on 16 vCPUs (AMD EPYC).", "r²SCAN relaxation of one form of the boundary, with single points of it and of the perfect crystal, in our DFT code, 3 runs (156 atoms): 635 to 992 s each on 32 vCPUs (AMD EPYC 9755, Intel Xeon).", "r²SCAN relaxation of one form of the boundary, with single points of it and of the perfect crystal, in our DFT code, 3 runs (76 to 78 atoms): 426 to 752 s each on 16 vCPUs (AMD EPYC, Intel Xeon).", "r²SCAN single points of the bicrystal and the perfect crystal, in our DFT code, 3 runs (76 to 156 atoms): 59 to 117 s each on one H100.", "search for the weakest cut, on the learned potential PET-MAD (156 atoms): 163 s on 16 vCPUs (AMD EPYC).", "r²SCAN relaxation and single point of the cleaved cell, in our DFT code, 4 runs (44 to 156 atoms): 80 to 358 s each on one H100.", "PBEsol relaxation of the bulk, in our DFT code (2 atoms): 16 s on 16 vCPUs (AMD EPYC).", "PBEsol single points of the bicrystal and the perfect crystal, in our DFT code (156 atoms): 74 s on one H100.", "PBEsol single point of the cleaved cell, in our DFT code (156 atoms): 96 s on one H100.", "RPBE relaxation of the bulk, in our DFT code (2 atoms): 15 s on 16 vCPUs (AMD EPYC).", "RPBE single points of the bicrystal and the perfect crystal, in our DFT code (156 atoms): 60 s on one H100.", "RPBE single point of the cleaved cell, in our DFT code (156 atoms): 65 s on one H100.", "search for the perfect crystal's weakest flat cut, on the learned potential PET-MAD (44 atoms): 36 s on 8 vCPUs (AMD EPYC)."]}